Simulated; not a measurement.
{"material": "Fm-3m TaN(100) on P-62m SrP(10-10)", "family": "metals on semiconductors and insulators", "design": {"substrate": "SrP", "film": "TaN Fm-3m", "fit": 1}, "method": "One abrupt interface between two stoichiometric slabs in vacuum, at 0 K, with the film strained to the substrate. Indices are on the axes of each space group's standard setting. Each crystal was relaxed beforehand in r²SCAN+rVV10 in VASP. The learned potential PET-MAD ranked its faces and endings, and with D3 chose the arrangement, and but for magnetic metals and some other magnets set the film's thinning and inner displacements and each slab's far face, which DFT holds as they are. r²SCAN+rVV10 in our DFT code (PAW, 480 eV, dipole correction) relaxed up to 6 Å on each side of the interface, and the same atoms of each slab alone, for up to three pairs of endings. The values are those of the pair with the highest work of separation less the cost of its two cuts, which is the potential's less what the bare slabs gain in DFT. Band edges are those of the unstrained bulk crystals in HSE06, plus any spin–orbit shift from r²SCAN in VASP, lined up by the atoms' potentials in each slab's middle, and followed to the interface along any field there.", "check_against_measurements": {"summary": "The barriers were compared with published measurements on 249 pairs, whatever face was measured and with a pair's two barriers related by its measured gap, and were 0.45 eV off for electrons and 0.53 for holes (root mean square), with the largest misses on wide gaps. Their differences between two substrates under one metal beat predicting none, though for electrons only narrowly without the gaps of over 5 eV, but those between two metals on one substrate didn't: they were 0.44 eV off against 0.38, though 70% of those measured at 0.2 eV or more had the right sign. The works were compared with those of 62 pairs, mostly from liquid drops on ceramics or glass and then raised by 28% (the median by which the solid metals' calculated surface energies exceed their liquids' measured surface tensions), and were 0.76 J/m² too high on average, most of all on nitrides, SiC and diamond, and their differences were worse than predicting none (1.04 against 0.54 J/m²). The dipole is unchecked. Where two metals' barriers were calculated to differ by 0.65 eV or more, the measured difference was typically a third of that, so a ranking of metals is the calculation's, and may not hold in real contacts. The 25 electron barriers that were calculated at 0.6 eV or less, with 1.5 eV or more for holes, were 0.5 eV too low on average. About a fifth of the library was added after this comparison: most of its magnets, ordered alloys and semimetals, every crystal of over 24 atoms, and those with Pr, Nd or a noble gas. Eleven electron barriers with those metals, seven of them Cr's, were then 0.77 eV off, or 0.43 without Cr on BN, which was 2.2 eV too low. Three more were stopped unfinished.", "properties": {"electron barrier": {"bar": "missed, with an error in a change of substrate of 0.63 eV, against a bar of 0.40 and 1.31 for predicting no change", "least_change_taken_as_resolved": "0.65 eV"}, "hole barrier": {"bar": "missed, with an error in a change of substrate of 0.80 eV, against a bar of 0.40 and 1.71 for predicting no change", "least_change_taken_as_resolved": "0.8 eV"}}, "failed": {"a barrier's change between two metals on one substrate": "an error of 0.44 eV, against a bar of 0.40 and 0.38 for predicting no change", "work of separation": "an error in a change of 1.04 J/m², against a bar of 0.45 and 0.54 for predicting no change"}}, "known_limit": "Against measurements of liquid metals on crystals with a gap, this method's works of separation did worse than predicting no change. They are those of ideal, clean faces, and can be many times the measured ones, above all on diamond, SiC and nitrides.", "warnings": ["Nothing tests how far the two crystals would react in time, or whether this interface could be grown. Other faces, endings or oxygen contents can give very different values."], "caution": "Some of these results are doubtful; see the notes after them.", "substrate": {"formula": "SrP", "space_group": "P-62m", "lattice_lengths_A": [8.055, 8.055, 6.027], "face": "(10-10)", "cells_in_the_ending": 1, "outer_planes_before_relaxing": "SrP₂, Sr at 0.4 Å, Sr₂P₂ at 2.5 Å", "on_the_relaxed_bare_face": "each element's outermost atom lies at a depth of 0.0 Å for Sr and 0.2 Å for P", "hse06_gap_eV": 1.14, "r2scan_rvv10_gap_without_spin_orbit_coupling_eV": 0.73, "spin_orbit_coupling_included": true, "bare_ionisation_energy_eV": 3.23, "bare_electron_affinity_eV": 2.09}, "film": {"formula": "TaN", "space_group": "Fm-3m", "lattice_lengths_A": [4.389, 4.389, 4.389], "face": "(100)", "cells_in_the_ending": 1, "outer_planes_before_relaxing": "TaN, TaN at 2.2 Å", "on_the_relaxed_bare_face": "each element's outermost atom lies at a depth of 0.0 Å for N and 0.4 Å for Ta", "note": "The lattice lengths are the unstrained crystal's, and the bare levels the strained film's.", "bare_work_function_eV": 3.05}, "fit": "10 cells of TaN(100) on 2 of SrP(10-10), with [011] along [0001], in 97.1 Å² and 216 atoms; the film is strained by +3.8% and −2.9% in the plane and +0.1% along its normal", "values": {"electron_barrier_eV": 0.15, "hole_barrier_eV": 0.99, "work_of_separation_J_per_m2": 1.61, "shortest_distance_across_A": 2.45, "interface_dipole_eV": 0.8}, "standard_errors": {"electron_barrier_eV": 0.2, "hole_barrier_eV": 0.2, "interface_dipole_eV": 0.2}, "definitions": {"electron_barrier_eV": "The substrate's conduction edge less the Fermi level.", "hole_barrier_eV": "The Fermi level less the substrate's valence edge.", "work_of_separation_J_per_m2": "The energy to part the interface into two relaxed slabs, with the film still strained.", "shortest_distance_across_A": "The shortest distance between an atom of the substrate and one of the film.", "interface_dipole_eV": "How far joining raises the film's levels against the substrate's, from where a common vacuum level puts them.", "standard_errors": "Rough allowances for tied endings, a field in a slab, charge in r²SCAN's bands or a semimetal's gap on the k-mesh. They aren't statistical, and leave out the method's own error."}, "search": ["the learned potential PET-MAD, with D3's dispersion, relaxed 32 placings, and has a work of separation of 1.49 J/m² for this one", "SrP ends, before relaxing and in one cell of its face, in SrP₂, Sr at 0.4 Å, Sr₂P₂ at 2.5 Å", "TaN ends, before relaxing and in one cell of its face, in TaN, TaN at 2.2 Å"], "other_endings": [], "bonding": "shortest distance across 2.45 Å (N–Sr, the film's atom first); contacts within 1.17 times their covalent radii and 0.7 Å of both atoms' shortest: N–Sr 5.1 per nm² at 2.45–2.97 Å, Ta–P 6.2 per nm² at 2.67–3.13 Å, Ta–Sr 4.1 per nm² at 3.32–3.38 Å", "structure": {"cell_A": [[6.027, 0.0, 0.0], [0.0, 16.109, 0.0], [0.0, 0.0, 53.76]], "symbols": "Sr P P Sr Sr Sr P P Sr P P Sr Sr P P Sr Sr Sr P P Sr P P Sr Sr P P Sr Sr Sr P P Sr P P Sr Sr P P Sr Sr Sr P P Sr P P Sr Sr P P Sr Sr Sr P P Sr P P Sr Sr P P Sr Sr Sr P P Sr P P Sr Sr P P Sr Sr Sr P P Sr P P Sr Sr P P Sr Sr Sr P P Sr P P Sr Ta N Ta N Ta N Ta N Ta N Ta N Ta N Ta N Ta N Ta N Ta N Ta N Ta N Ta N Ta N Ta N Ta N Ta N Ta N Ta N Ta N Ta N Ta N Ta N Ta N Ta N Ta N Ta N Ta N Ta N Ta N Ta N Ta N Ta N Ta N Ta N Ta N Ta N Ta N Ta N Ta N Ta N Ta N Ta N Ta N Ta N Ta N Ta N Ta N Ta N Ta N Ta N Ta N Ta N Ta N Ta N Ta N Ta N Ta N Ta N", "substrate_atoms": 96, "positions_from_the_learned_potential_A": [[3.01, 5.83, 7.13], [4.91, 8.03, 7.32], [1.12, 8.03, 7.32], [0.0, 2.64, 7.41], [6.02, 6.46, 9.6], [3.01, 1.12, 9.52], [4.15, 4.02, 9.44], [1.88, 4.03, 9.44], [0.0, 2.8, 11.66], [4.87, 0.0, 11.86], [1.15, 0.0, 11.86], [3.01, 5.48, 12.05], [3.01, 1.45, 14.0], [4.87, 4.03, 14.19], [1.15, 4.03, 14.19], [0.0, 6.83, 14.39], [0.0, 2.45, 16.51], [3.01, 5.15, 16.51], [4.14, 8.05, 16.51], [1.89, 8.05, 16.51], [0.0, 6.83, 18.64], [4.87, 4.03, 18.84], [1.15, 4.03, 18.84], [3.01, 1.45, 19.03], [3.01, 5.48, 20.97], [4.87, 8.05, 21.16], [1.15, 8.05, 21.16], [0.0, 2.8, 21.36], [0.0, 6.48, 23.49], [3.01, 1.12, 23.49], [4.14, 4.03, 23.49], [1.89, 4.03, 23.49], [0.0, 2.8, 25.61], [4.87, 0.0, 25.81], [1.15, 0.0, 25.81], [3.01, 5.48, 26.0], [3.01, 1.45, 27.95], [4.87, 4.03, 28.14], [1.15, 4.03, 28.14], [6.03, 6.82, 28.32], [0.0, 2.43, 30.4], [3.01, 5.14, 30.51], [4.16, 16.08, 30.35], [1.87, 16.08, 30.35], [6.03, 6.83, 32.57], [4.92, 3.86, 32.91], [1.13, 3.89, 32.92], [3.01, 1.49, 32.65], [3.01, 13.89, 7.13], [4.91, 16.09, 7.32], [1.12, 16.08, 7.32], [0.0, 10.7, 7.41], [6.02, 14.52, 9.6], [3.01, 9.17, 9.52], [4.15, 12.08, 9.44], [1.88, 12.08, 9.44], [0.0, 10.86, 11.66], [4.87, 8.05, 11.86], [1.15, 8.05, 11.86], [3.01, 13.53, 12.05], [3.01, 9.51, 14.0], [4.87, 12.08, 14.19], [1.15, 12.08, 14.19], [0.0, 14.88, 14.39], [0.0, 10.51, 16.51], [3.01, 13.21, 16.51], [4.14, 16.11, 16.51], [1.89, 16.11, 16.51], [0.0, 14.88, 18.64], [4.87, 12.08, 18.84], [1.15, 12.08, 18.84], [3.01, 9.51, 19.03], [3.01, 13.53, 20.97], [4.87, 16.11, 21.16], [1.15, 16.11, 21.16], [0.0, 10.86, 21.36], [0.0, 14.54, 23.49], [3.01, 9.18, 23.49], [4.14, 12.08, 23.49], [1.89, 12.08, 23.49], [0.0, 10.86, 25.61], [4.87, 8.05, 25.81], [1.15, 8.05, 25.81], [3.01, 13.53, 26.0], [3.01, 9.51, 27.95], [4.87, 12.08, 28.14], [1.15, 12.08, 28.14], [6.03, 14.86, 28.27], [6.03, 10.52, 30.43], [3.01, 13.26, 30.42], [4.15, 8.03, 30.48], [1.87, 8.03, 30.48], [6.02, 14.88, 32.55], [4.91, 12.16, 32.71], [1.13, 12.18, 32.71], [3.01, 9.85, 32.74], [3.02, 10.56, 46.28], [1.51, 12.17, 46.63], [1.51, 12.31, 44.36], [3.01, 10.71, 44.12], [3.01, 10.63, 41.93], [1.51, 12.23, 42.11], [1.56, 12.43, 39.92], [3.05, 10.81, 39.67], [3.09, 10.88, 37.42], [1.52, 12.36, 37.68], [1.46, 12.42, 35.32], [3.02, 10.7, 35.28], [3.02, 7.34, 46.28], [1.51, 8.95, 46.63], [1.51, 9.09, 44.36], [3.01, 7.49, 44.12], [3.01, 7.4, 41.93], [1.51, 9.01, 42.11], [1.43, 9.29, 39.92], [3.0, 7.78, 39.67], [3.01, 7.62, 37.47], [1.5, 9.33, 37.69], [1.44, 9.05, 35.55], [3.02, 7.64, 35.04], [3.02, 4.12, 46.28], [1.51, 5.73, 46.63], [1.51, 5.87, 44.36], [3.01, 4.27, 44.12], [3.01, 4.18, 41.93], [1.51, 5.78, 42.11], [1.62, 6.06, 39.93], [3.03, 4.31, 39.77], [2.89, 4.31, 37.61], [1.49, 5.99, 37.73], [1.6, 6.03, 35.58], [3.03, 4.38, 35.51], [3.02, 0.89, 46.28], [1.51, 2.51, 46.63], [1.51, 2.64, 44.36], [3.01, 1.05, 44.12], [3.01, 0.96, 41.93], [1.51, 2.56, 42.11], [1.41, 2.76, 39.89], [3.05, 1.23, 39.67], [3.09, 1.13, 37.42], [1.53, 2.59, 37.68], [1.42, 2.84, 35.44], [3.02, 1.28, 35.16], [3.02, 13.78, 46.28], [1.51, 15.4, 46.63], [1.51, 15.53, 44.36], [3.01, 13.93, 44.12], [3.01, 13.85, 41.93], [1.51, 15.45, 42.11], [1.56, 15.69, 39.92], [2.96, 14.07, 39.64], [2.94, 13.98, 37.4], [1.51, 15.68, 37.67], [1.57, 15.73, 35.49], [3.03, 14.05, 35.23], [0.0, 10.56, 46.28], [4.52, 12.17, 46.63], [4.52, 12.31, 44.36], [0.0, 10.71, 44.12], [6.03, 10.63, 41.93], [4.52, 12.23, 42.11], [4.47, 12.51, 39.92], [5.99, 10.95, 39.69], [5.95, 10.9, 37.46], [4.51, 12.53, 37.69], [4.6, 12.42, 35.32], [0.03, 10.7, 35.31], [0.0, 7.34, 46.28], [4.52, 8.95, 46.63], [4.52, 9.09, 44.36], [0.0, 7.49, 44.12], [6.03, 7.4, 41.93], [4.52, 9.01, 42.11], [4.6, 9.25, 39.93], [0.01, 7.58, 39.67], [6.02, 7.59, 37.47], [4.53, 9.24, 37.7], [4.6, 9.08, 35.54], [0.01, 7.47, 35.11], [0.0, 4.12, 46.28], [4.52, 5.73, 46.63], [4.52, 5.87, 44.36], [0.0, 4.27, 44.12], [6.03, 4.18, 41.93], [4.52, 5.78, 42.11], [4.43, 6.07, 39.93], [0.0, 4.57, 39.83], [0.08, 4.24, 37.7], [4.51, 5.88, 37.72], [4.44, 6.07, 35.6], [6.02, 4.51, 35.63], [0.0, 0.89, 46.28], [4.52, 2.51, 46.63], [4.52, 2.64, 44.36], [0.0, 1.05, 44.12], [6.03, 0.96, 41.93], [4.52, 2.56, 42.11], [4.65, 2.78, 39.9], [6.0, 1.06, 39.64], [5.97, 1.15, 37.41], [4.49, 2.8, 37.68], [4.62, 2.82, 35.43], [0.01, 1.13, 35.09], [0.0, 13.78, 46.28], [4.52, 15.4, 46.63], [4.52, 15.53, 44.36], [0.0, 13.93, 44.12], [6.03, 13.85, 41.93], [4.52, 15.45, 42.11], [4.47, 15.61, 39.91], [0.04, 14.07, 39.65], [0.07, 13.98, 37.4], [4.52, 15.52, 37.67], [4.46, 15.74, 35.49], [0.01, 14.18, 35.19]], "relaxed_positions_A": [[3.01, 5.83, 7.13], [4.91, 8.03, 7.32], [1.12, 8.03, 7.32], [0.0, 2.64, 7.41], [6.02, 6.46, 9.6], [3.01, 1.12, 9.52], [4.15, 4.02, 9.44], [1.88, 4.03, 9.44], [0.0, 2.8, 11.66], [4.87, 0.0, 11.86], [1.15, 0.0, 11.86], [3.01, 5.48, 12.05], [3.01, 1.45, 14.0], [4.87, 4.03, 14.19], [1.15, 4.03, 14.19], [0.0, 6.83, 14.39], [0.0, 2.45, 16.51], [3.01, 5.15, 16.51], [4.14, 8.05, 16.51], [1.89, 8.05, 16.51], [0.0, 6.83, 18.64], [4.87, 4.03, 18.84], [1.15, 4.03, 18.84], [3.01, 1.45, 19.03], [3.01, 5.48, 20.97], [4.87, 8.05, 21.16], [1.15, 8.05, 21.16], [0.0, 2.8, 21.36], [0.0, 6.48, 23.49], [3.01, 1.12, 23.49], [4.14, 4.03, 23.49], [1.89, 4.03, 23.49], [0.0, 2.8, 25.61], [4.87, 0.0, 25.81], [1.15, 0.0, 25.81], [3.01, 5.48, 26.0], [3.01, 1.45, 27.95], [4.87, 4.03, 28.14], [1.15, 4.03, 28.14], [6.03, 6.83, 28.31], [-0.0, 2.46, 30.49], [3.01, 5.13, 30.52], [4.15, 16.1, 30.38], [1.88, 16.1, 30.38], [6.02, 6.73, 32.38], [4.88, 3.97, 33.05], [1.13, 3.97, 33.05], [3.02, 1.47, 32.68], [3.01, 13.89, 7.13], [4.91, 16.09, 7.32], [1.12, 16.08, 7.32], [0.0, 10.7, 7.41], [6.02, 14.52, 9.6], [3.01, 9.17, 9.52], [4.15, 12.08, 9.44], [1.88, 12.08, 9.44], [0.0, 10.86, 11.66], [4.87, 8.05, 11.86], [1.15, 8.05, 11.86], [3.01, 13.53, 12.05], [3.01, 9.51, 14.0], [4.87, 12.08, 14.19], [1.15, 12.08, 14.19], [0.0, 14.88, 14.39], [0.0, 10.51, 16.51], [3.01, 13.21, 16.51], [4.14, 16.11, 16.51], [1.89, 16.11, 16.51], [0.0, 14.88, 18.64], [4.87, 12.08, 18.84], [1.15, 12.08, 18.84], [3.01, 9.51, 19.03], [3.01, 13.53, 20.97], [4.87, 16.11, 21.16], [1.15, 16.11, 21.16], [0.0, 10.86, 21.36], [0.0, 14.54, 23.49], [3.01, 9.18, 23.49], [4.14, 12.08, 23.49], [1.89, 12.08, 23.49], [0.0, 10.86, 25.61], [4.87, 8.05, 25.81], [1.15, 8.05, 25.81], [3.01, 13.53, 26.0], [3.01, 9.51, 27.95], [4.87, 12.08, 28.14], [1.15, 12.08, 28.14], [6.03, 14.87, 28.31], [6.03, 10.49, 30.44], [3.02, 13.24, 30.48], [4.13, 8.03, 30.44], [1.9, 8.03, 30.44], [6.03, 14.82, 32.6], [4.9, 12.1, 32.71], [1.14, 12.12, 32.7], [3.02, 9.81, 32.84], [3.03, 10.16, 46.31], [1.53, 11.77, 46.66], [1.52, 11.91, 44.38], [3.03, 10.31, 44.15], [3.03, 10.23, 41.95], [1.52, 11.83, 42.13], [1.52, 12.26, 39.96], [3.03, 10.66, 39.72], [3.19, 10.59, 37.47], [1.55, 12.05, 37.66], [1.34, 12.22, 35.36], [3.03, 10.47, 35.42], [3.03, 6.94, 46.31], [1.53, 8.55, 46.66], [1.52, 8.69, 44.38], [3.03, 7.09, 44.15], [3.03, 7.0, 41.95], [1.52, 8.61, 42.13], [1.52, 9.07, 39.96], [3.02, 7.46, 39.68], [3.03, 7.31, 37.46], [1.56, 9.03, 37.66], [1.41, 8.76, 35.55], [3.02, 7.35, 35.07], [3.03, 3.72, 46.31], [1.53, 5.33, 46.66], [1.52, 5.47, 44.38], [3.03, 3.87, 44.15], [3.03, 3.78, 41.95], [1.52, 5.38, 42.13], [1.53, 5.88, 40.0], [3.04, 4.21, 39.84], [2.92, 4.12, 37.7], [1.51, 5.79, 37.74], [1.48, 5.83, 35.53], [3.01, 4.16, 35.68], [3.03, 0.49, 46.31], [1.53, 2.11, 46.66], [1.52, 2.24, 44.38], [3.03, 0.65, 44.15], [3.03, 0.56, 41.95], [1.52, 2.16, 42.13], [1.52, 2.57, 39.95], [3.03, 0.96, 39.68], [3.04, 0.91, 37.45], [1.56, 2.44, 37.71], [1.37, 2.51, 35.48], [3.02, 1.08, 35.15], [3.03, 13.38, 46.31], [1.53, 15.0, 46.66], [1.52, 15.13, 44.38], [3.03, 13.53, 44.15], [3.03, 13.45, 41.95], [1.52, 15.05, 42.13], [1.54, 15.49, 39.97], [3.03, 13.88, 39.73], [2.86, 13.77, 37.49], [1.53, 15.45, 37.69], [1.45, 15.68, 35.51], [3.04, 13.88, 35.47], [0.02, 10.16, 46.31], [4.54, 11.77, 46.66], [4.54, 11.91, 44.38], [0.02, 10.31, 44.15], [6.04, 10.23, 41.95], [4.54, 11.83, 42.13], [4.54, 12.29, 39.96], [6.04, 10.66, 39.72], [5.93, 10.61, 37.5], [4.5, 12.34, 37.66], [4.71, 12.17, 35.37], [0.04, 10.39, 35.3], [0.02, 6.94, 46.31], [4.54, 8.55, 46.66], [4.54, 8.69, 44.38], [0.02, 7.09, 44.15], [6.04, 7.0, 41.95], [4.54, 8.61, 42.13], [4.52, 9.06, 39.97], [0.02, 7.46, 39.71], [6.04, 7.35, 37.53], [4.51, 8.92, 37.7], [4.65, 8.75, 35.53], [0.01, 7.35, 34.75], [0.02, 3.72, 46.31], [4.54, 5.33, 46.66], [4.54, 5.47, 44.38], [0.02, 3.87, 44.15], [6.04, 3.78, 41.95], [4.54, 5.38, 42.13], [4.51, 5.88, 39.99], [0.0, 4.23, 39.86], [0.13, 4.08, 37.76], [4.54, 5.7, 37.72], [4.55, 5.81, 35.55], [6.03, 4.21, 35.72], [0.02, 0.49, 46.31], [4.54, 2.11, 46.66], [4.54, 2.24, 44.38], [0.02, 0.65, 44.15], [6.04, 0.56, 41.95], [4.54, 2.16, 42.13], [4.54, 2.55, 39.96], [6.05, 0.95, 39.71], [6.04, 0.91, 37.52], [4.52, 2.56, 37.71], [4.65, 2.51, 35.5], [-0.0, 0.87, 34.64], [0.02, 13.38, 46.31], [4.54, 15.0, 46.66], [4.54, 15.13, 44.38], [0.02, 13.53, 44.15], [6.04, 13.45, 41.95], [4.54, 15.05, 42.13], [4.52, 15.49, 39.95], [0.02, 13.88, 39.7], [0.1, 13.77, 37.46], [4.51, 15.36, 37.67], [4.58, 15.64, 35.54], [-0.01, 14.05, 35.25]], "largest_force_eV_per_A": 0.052}, "notes_on_the_results": {"warnings": ["Alone, the slab of SrP has states deep in its gap, as a face that isn't fully reconstructed does. Its bare levels, the dipole and the work may therefore be far from a real surface's, and so may the line-up where the crystals hardly bond.", "The Fermi level has reached r²SCAN's own conduction band, whose carriers hold it back, so the barriers are less sure. The edges are read just behind the relaxed atoms."]}, "run_times": ["structure search with the learned potential PET-MAD and D3 (216 atoms): 223 s on 16 vCPUs (Intel Xeon).", "r²SCAN+rVV10 potentials and edges of a bulk crystal in our DFT code (12 atoms): 7 s on 16 vCPUs (AMD EPYC).", "HSE06 band edges of a bulk crystal in our DFT code (12 atoms): 15 s on 16 vCPUs (AMD EPYC).", "r²SCAN+rVV10 relaxation of a slab in our DFT code, 4 runs (96 to 216 atoms): 315 to 4,052 s each on 16 vCPUs (AMD EPYC, Intel Xeon).", "r²SCAN+rVV10 single point of a slab in our DFT code (216 atoms): 289 s on 60 vCPUs (AMD EPYC).", "r²SCAN+rVV10 single point of a slab in our DFT code, 2 runs (96 to 120 atoms): 143 to 219 s each on 16 vCPUs (Intel Xeon)."]}